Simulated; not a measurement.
{"series": "Reactions with AlH3 in the gas: exchange of ligands, by its Al–H, at a precursor's dmpd", "what_changes": "the precursor, which may be a fragment of one or the product of its earlier exchanges, and may never have been made", "about": "These values are gathered from the members' own records, and the series may have further members that aren't given here. A pair of members is compared in the methods that have both. The methods disagree on it if two put it in opposite orders, each by more than any stated margin, and it's otherwise too close to tell if one is within that margin. Signs are counted likewise. A percentage is null where the mean size is within the margin. Agreement between methods doesn't show that they're right.", "quantities": [{"quantity": "the reaction's enthalpy at 298 K, in kJ/mol", "methods_and_checks": ["Single points in def2-TZVPD in PySCF, on ωB97X-D3(BJ) structures (or in a few cases ωB97X-V's) that the learned potential OrbMol-v2 proposed, with harmonic thermal terms. Each is one reaction of free molecules in the gas, which was listed by rule, and the pair may react faster in another way. Against measurements on small molecules, ωB97M-V missed three of our five marks. Its reaction enthalpies are off by 7 kJ/mol on average (8%) in 27 cases with no transition metal, which passed, and by 20 (24%) in 14 with one, which missed. Its 16 rates of abstraction are off threefold on average, which passed. Its 12 other rates are off twentyfold, and their changes between like cases by 106%, which missed. The worst are its only two of transition metals: Ti(NMe2)4 with NH3 is ten million times too slow, for no known reason, and Fe(CO)4 with H2, which changes spin, 20,000 times too fast. Its 20 activation energies are off by 7 kJ/mol (42%), which missed. In that order CCSD(T), which lacks that Ti case, is off by 6%, 16%, elevenfold, eightfold and 21%. Four more cases have no calculated rate. Nearly all the rates are of silanes and germanes, and none is of Mo, W, Ru, Rh or Ir, nor of an exchange between centres, a silylation, an addition to an oxo or a transfer of O."], "members": [{"member": "Ru(EtCp)(dmpd) + AlH3 → RuH(EtCp) + AlH2(dmpd) (dmpd is 2,4-dimethylpentadienyl, C7H11) (EtCp is ethylcyclopentadienyl, C7H9)", "note": "Its own record has doubts.", "ωB97M-V": 223.1, "PW6B95-D3(BJ)": 221.4, "PBE0-D3(BJ)": 224.5, "r²SCAN-D4": 226.2}, {"member": "Ru(dmpd)2 + AlH3 → RuH(dmpd) + AlH2(dmpd) (dmpd is 2,4-dimethylpentadienyl, C7H11)", "note": "Its own record has doubts.", "ωB97M-V": 175.5, "PW6B95-D3(BJ)": 169.9, "PBE0-D3(BJ)": 167.3, "r²SCAN-D4": 165.7}], "agreement": {"margin": 4.0, "all methods": {"on_each_member's_sign": {"agree": 2, "disagree": 0}, "on_each_pair's_order": {"agree": 1, "disagree": 0}}, "PW6B95-D3(BJ) against ωB97M-V": {"on_each_member's_sign": {"agree": 2, "disagree": 0}, "on_each_pair's_order": {"agree": 1, "disagree": 0}, "mean_difference": -3.65, "mean_absolute_difference_as_percent_of_the_mean_size": 1.8, "mean_absolute_difference_in_changes_between_members_as_percent_of_their_mean_size": 8.2}, "PBE0-D3(BJ) against ωB97M-V": {"on_each_member's_sign": {"agree": 2, "disagree": 0}, "on_each_pair's_order": {"agree": 1, "disagree": 0}, "mean_difference": -3.4, "mean_absolute_difference_as_percent_of_the_mean_size": 2.4, "mean_absolute_difference_in_changes_between_members_as_percent_of_their_mean_size": 20.2}, "r²SCAN-D4 against ωB97M-V": {"on_each_member's_sign": {"agree": 2, "disagree": 0}, "on_each_pair's_order": {"agree": 1, "disagree": 0}, "mean_difference": -3.35, "mean_absolute_difference_as_percent_of_the_mean_size": 3.2, "mean_absolute_difference_in_changes_between_members_as_percent_of_their_mean_size": 27.1}}}, {"quantity": "the enthalpy of the fastest path's highest saddle over the free reactants at 298 K, in kJ/mol", "methods_and_checks": ["Single points in def2-TZVPD in PySCF, on ωB97X-D3(BJ) structures (or in a few cases ωB97X-V's) that the learned potential OrbMol-v2 proposed, with harmonic thermal terms. Each is one reaction of free molecules in the gas, which was listed by rule, and the pair may react faster in another way. Against measurements on small molecules, ωB97M-V missed three of our five marks. Its reaction enthalpies are off by 7 kJ/mol on average (8%) in 27 cases with no transition metal, which passed, and by 20 (24%) in 14 with one, which missed. Its 16 rates of abstraction are off threefold on average, which passed. Its 12 other rates are off twentyfold, and their changes between like cases by 106%, which missed. The worst are its only two of transition metals: Ti(NMe2)4 with NH3 is ten million times too slow, for no known reason, and Fe(CO)4 with H2, which changes spin, 20,000 times too fast. Its 20 activation energies are off by 7 kJ/mol (42%), which missed. In that order CCSD(T), which lacks that Ti case, is off by 6%, 16%, elevenfold, eightfold and 21%. Four more cases have no calculated rate. Nearly all the rates are of silanes and germanes, and none is of Mo, W, Ru, Rh or Ir, nor of an exchange between centres, a silylation, an addition to an oxo or a transfer of O."], "members": [{"member": "Ru(EtCp)(dmpd) + AlH3 → RuH(EtCp) + AlH2(dmpd) (dmpd is 2,4-dimethylpentadienyl, C7H11) (EtCp is ethylcyclopentadienyl, C7H9)", "note": "Its own record has doubts.", "ωB97M-V": 14.3, "PW6B95-D3(BJ)": 2.0, "PBE0-D3(BJ)": 2.4, "r²SCAN-D4": -4.5}, {"member": "Ru(dmpd)2 + AlH3 → RuH(dmpd) + AlH2(dmpd) (dmpd is 2,4-dimethylpentadienyl, C7H11)", "note": "Its own record has doubts.", "ωB97M-V": 21.9, "PW6B95-D3(BJ)": 9.0, "PBE0-D3(BJ)": 15.8, "r²SCAN-D4": 11.4}], "agreement": {"margin": 4.0, "all methods": {"on_each_member's_sign": {"agree": 1, "disagree": 1}, "on_each_pair's_order": {"agree": 1, "disagree": 0}}, "PW6B95-D3(BJ) against ωB97M-V": {"on_each_member's_sign": {"agree": 1, "disagree": 0, "too_close_to_tell": 1}, "on_each_pair's_order": {"agree": 1, "disagree": 0}, "mean_difference": -12.6, "mean_absolute_difference_as_percent_of_the_mean_size": 69.6, "mean_absolute_difference_in_changes_between_members_as_percent_of_their_mean_size": 7.9}, "PBE0-D3(BJ) against ωB97M-V": {"on_each_member's_sign": {"agree": 1, "disagree": 0, "too_close_to_tell": 1}, "on_each_pair's_order": {"agree": 1, "disagree": 0}, "mean_difference": -9.0, "mean_absolute_difference_as_percent_of_the_mean_size": 49.7, "mean_absolute_difference_in_changes_between_members_as_percent_of_their_mean_size": 76.3}, "r²SCAN-D4 against ωB97M-V": {"on_each_member's_sign": {"agree": 1, "disagree": 1}, "on_each_pair's_order": {"agree": 1, "disagree": 0}, "mean_difference": -14.6, "mean_absolute_difference_as_percent_of_the_mean_size": 80.9, "mean_absolute_difference_in_changes_between_members_as_percent_of_their_mean_size": 109.2}}}]}